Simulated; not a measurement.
{"film": "amorphous InGaZnO₄", "defect": "an added N₂ molecule", "series": "N₂ molecules in amorphous InGaZnO₄, from site to site", "method": "Plane-wave PAW DFT in our DFT code, at the one k-point (¼, ¼, ¼) and at the film's own fixed lattice. r²SCAN found the structures, with the middle of a smooth cutoff at 330 eV in the searches and then at 540 eV. HSE06, DD-PBE0 and HISS are single points at those structures, at 510 eV. DD-PBE0 has 1/ε∞ = 0.276 of exact exchange, by the film's calculated ε∞, and HISS is a double range-separated hybrid. An even number of electrons was relaxed without spin, and then tested for a lower magnetic state in r²SCAN, but not in the hybrids. \"HSE06, relaxed\" is no single point, but has each structure converged again in HSE06. At each charge DFT relaxed starting structures about the site. Where a first round of those gave a form of the wanted sort, with an even number of electrons, a learned potential proposed more. The lowest form of that sort was taken, which needn't be the lowest in the cell. Where hops were searched, it then settled, step by step, into any lower minimum that it reaches with its charge kept, either over less than 0.2 eV or, if that minimum is no hop away, by a way no higher than its lowest hop. The film wasn't annealed about it. Only whole, neutral N₂ was searched. The first starts lay within about 3.5 Å of the chosen O, and were followed wherever they relaxed to. No dispersion correction was added, which would lower a molecule's energy in the film. Its turning and rattling are treated as harmonic vibrations, which is crude in a wide void. A hop moves the defect by over 1.5 Å, or changes which anions are bonded to each other. It keeps its charge all the way, and in r²SCAN has a barrier back of at least 0.15 eV. Ways on which the charge leaves for a band weren't aimed at, and don't count. A hop may only cross the void that it's in, and leaving that can take several times as much, so the lowest doesn't show how mobile it is. It starts beside its cell's widest void, so the barriers to leaving that are probably higher than those between narrower places. A hop's barrier is r²SCAN's highest saddle over the start, with no zero-point energy or correction for images. Where it has several, those within 0.1 eV of that one were tested too, and some lower ones, as where its prefactor is large. Its rate adds the waiting time over any of them that lengthens the wait by a quarter or more in some method. An untested one may still be the slowest. A rate is along that one way, and counts no time in any minimum but the start. A hop's end may fall further. A single hop may be undone, so these aren't the activation energies of diffusion. Climbing-image nudged elastic bands (NEBs) ran towards the likeliest neighbouring minima. A saddle was sought at each hump, and any that converged was relaxed down both sides, until saddles, or NEBs with no hump, joined the two ends, or a few rounds had run. The lowest hops found are given, with each sort of end in turn. Rates are from harmonic transition-state theory with quantum modes and no thermal expansion, times Skodje and Truhlar's tunnelling factor for a parabolic barrier. A prefactor is one saddle's rate divided by exp(−barrier/kT), so it includes the zero-point energy, which the barrier leaves out. Every method's rate has r²SCAN's prefactor, in which any other mode within 15 cm⁻¹ of zero counts as 15. The modes are the whole cell's, at the lower cutoff. Structures and charges are r²SCAN's. A way that was still unjoined after a few rounds of NEBs was dropped, unless those put it under every joined hop, in which case more were run. In, Ga and Zn count as bonded to O, F or N within 2.65, 2.35 and 2.5 Å, and to Cl within 0.35 more. Two anions are bonded within 2.1 Å, or 2.3 with Cl. A metal's count of O leaves out an added O₂. Its bond to O is broken or made if it passes that length by 0.15 Å on both sides.", "film's_making": "The film is modelled by 8 cubic, periodic and stoichiometric cells of 168 atoms, with no surface and no hydrogen of their own. A learned potential cooled each from a melt, at 10 K/ps from 1,900 to 700 K, at no pressure. r²SCAN relaxed the cells to zero pressure, though a cube keeps a shear stress of about 1 GPa, and aged them: it put a vacancy (neutral, and +2) or a proton at each O, or a hydride beside each metal atom, relaxed, undid that and relaxed again, and kept any form that was over 0.04 eV lower with no O–O or metal–metal bond. A wider search can still find lower ones. A sputtered or ALD film isn't made so, and its structure may differ.", "known_errors": "At 14 sites of seven such defects in two compositions, r²SCAN's search was repeated with about twice the starts and paths. Two, of F and Cl in an O's place, found lower starts and hadn't ended. Of the others' 14 lowest barriers, eight stayed within 0.05 eV, and six fell, by 3 to 23%, so a lower hop is often missed. Converged again in cells four times as large, in r²SCAN at the lower cutoff, 13 barriers moved by 0.06 eV (root mean square; 4% of their mean), and one of them by about 20%. Another, which moves 26 atoms, didn't converge there. At the same structures, 94 r²SCAN barriers, none of them O₂'s, differed in VASP by 0.05 eV (root mean square; 4% of their mean), and the oxide ion's by 9%. Against the RPA at the same structures, 131 barriers of F, Cl, N₂ and the oxide ion differed by 8% in r²SCAN, 4% in HSE06, 5% in DD-PBE0 and 14% in HISS (root mean squares, over their mean of 1.3 eV). These defects' prefactors weren't tested, and nor was the harmonic approximation.", "lab_check": "We know of no measured barrier or rate that is surely this defect's, so these values are unchecked.", "cell": {"atoms": "In24 Ga24 Zn24 O96", "side_Å": 12.93, "film's_density_g/cm³": 5.84}, "site": "cell 2, site 86, an O that was chosen beside its cell's widest void", "charges": [{"charge": "0", "start": {"it_is": "an N₂ molecule", "bonds": ["N–N at 1.093 Å"], "its_anions": [{"atom": "N", "its_metals_(and_how_many_O_each_has)": "none", "Bader_charge_e": -0.01}, {"atom": "N", "its_metals_(and_how_many_O_each_has)": "none", "Bader_charge_e": -0.07}]}, "search": "12 relaxations at neighbouring places, 11 NEBs and 8 saddles, some of which may be the same", "hops": [{"hop": "N₂ moves to another place", "its_move_Å": 4.31, "saddles_on_the_way": 3, "film's_change": {"furthest_move": "N by 5.03 Å", "move_over_0.5_Å": "2 N, 3 Zn, 2 O and 2 In", "bonds_broken": "1 In–O and 4 Zn–O", "bonds_made": "1 In–O, 1 Ga–O and 3 Zn–O"}, "saddle": {"its_unstable_mode_moves_most": "N", "bonds": ["N–N at 1.099 Å"], "its_anions": [{"atom": "N", "its_metals_(and_how_many_O_each_has)": "none", "Bader_charge_e": -0.08}, {"atom": "N", "its_metals_(and_how_many_O_each_has)": "Zn at 2.49 Å (3 O)", "Bader_charge_e": 0.02}], "atoms_within_3.5_Å_of_the_moving_N_xyz": "N 0.00 0.00 0.00; N -0.19 -0.97 0.47; O 2.26 -0.53 -0.79; Zn -2.25 0.59 0.87; O -2.31 1.29 -0.85; O -1.23 0.88 2.45; O 1.69 2.00 1.33; Zn 2.08 -2.09 0.38; O -2.24 -1.61 -1.26; Ga 1.85 -1.02 -2.49; Zn 0.60 1.38 2.92", "imaginary_wavenumber_cm⁻¹": 57}, "end": {"it_is": "an N₂ molecule", "bonds": ["N–N at 1.095 Å"], "its_anions": [{"atom": "N", "its_metals_(and_how_many_O_each_has)": "none", "Bader_charge_e": 0.01}, {"atom": "N", "its_metals_(and_how_many_O_each_has)": "Zn at 2.26 Å (3 O)", "Bader_charge_e": -0.08}]}, "end_over_the_start_eV": {"r²SCAN": 0.27, "HSE06": 0.3, "DD-PBE0": 0.27, "HISS": 0.25, "HSE06, relaxed": 0.31}, "barrier_eV": {"r²SCAN": 0.57, "HSE06": 0.61, "DD-PBE0": 0.59, "HISS": 0.59, "HSE06, relaxed": 0.63}, "barrier's_range_across_methods": {"eV": 0.06, "percent_of_their_mean": 10}, "zero-point_change_eV": 0.02, "rates": {"100 °C": {"prefactor_THz": 0.69, "log10_of_the_rate_per_second": {"r²SCAN": 4.1, "HSE06": 3.6, "DD-PBE0": 3.8, "HISS": 3.9, "HSE06, relaxed": 3.4}, "range_in_decades": 0.8}, "250 °C": {"prefactor_THz": 0.75, "log10_of_the_rate_per_second": {"r²SCAN": 6.4, "HSE06": 6.0, "DD-PBE0": 6.2, "HISS": 6.2, "HSE06, relaxed": 5.8}, "range_in_decades": 0.6}, "400 °C": {"prefactor_THz": 0.77, "log10_of_the_rate_per_second": {"r²SCAN": 7.6, "HSE06": 7.3, "DD-PBE0": 7.5, "HISS": 7.5, "HSE06, relaxed": 7.2}, "range_in_decades": 0.4}}}], "barriers_of_the_other_hops_that_were_found,_in_r²SCAN_at_the_lower_cutoff_eV": [1.62, 3.48]}], "note_on_the_runs": "A run of rough relaxations has up to four, with the time of all and the steps of the longest.", "run_times": ["rough r²SCAN relaxations of a search, in our DFT code, 3 runs (170 atoms): 757 to 1,379 s each on 4 vCPUs (AMD EPYC, Intel Xeon).", "rough r²SCAN bands, with their saddles and descents, in our DFT code, 11 runs (170 atoms): 533 to 4,231 s each on 4 vCPUs (AMD EPYC, Intel Xeon).", "r²SCAN saddle search and single point, in our DFT code (170 atoms): 861 s on 8 vCPUs (Intel Xeon).", "single points in HSE06, DD-PBE0, HISS, with the search for lower states, in our DFT code, 2 runs (170 atoms): 43 to 73 s each on one H100.", "HSE06 saddle search and single point, in our DFT code (170 atoms): 39 s on one H100.", "r²SCAN relaxation and single point, in our DFT code (170 atoms): 367 s on 8 vCPUs (Intel Xeon).", "HSE06 relaxation and single point, in our DFT code (170 atoms): 33 s on one H100.", "the whole cell's rough r²SCAN force constants, by finite differences, in our DFT code, 2 runs (170 atoms): 256 to 271 s each on one H100."]}